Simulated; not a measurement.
{"material": "P4/mmm FePt(100) on P2₁/c LaTaO₄(001)", "family": "metals on semiconductors and insulators", "design": {"substrate": "LaTaO4", "film": "FePt", "fit": 1}, "method": "One abrupt interface between two stoichiometric slabs in vacuum, at 0 K, with the film strained to the substrate. Indices are on the axes of each space group's standard setting. Each crystal was relaxed beforehand in r²SCAN+rVV10 in VASP. The learned potential PET-MAD ranked its faces and endings, and with D3 chose the arrangement, and but for magnetic metals and some other magnets set the film's thinning and inner displacements and each slab's far face, which DFT holds as they are. r²SCAN+rVV10 in our DFT code (PAW, 480 eV, dipole correction) relaxed up to 6 Å on each side of the interface, and the same atoms of each slab alone, for up to three pairs of endings. The values are those of the pair with the highest work of separation less the cost of its two cuts, which is the potential's less what the bare slabs gain in DFT. Band edges are those of the unstrained bulk crystals in HSE06, plus any spin–orbit shift from r²SCAN in VASP, lined up by the atoms' potentials in each slab's middle, and followed to the interface along any field there.", "check_against_measurements": {"summary": "The barriers were compared with published measurements on 249 pairs, whatever face was measured and with a pair's two barriers related by its measured gap, and were 0.45 eV off for electrons and 0.53 for holes (root mean square), with the largest misses on wide gaps. Their differences between two substrates under one metal beat predicting none, though for electrons only narrowly without the gaps of over 5 eV, but those between two metals on one substrate didn't: they were 0.44 eV off against 0.38, though 70% of those measured at 0.2 eV or more had the right sign. The works were compared with those of 62 pairs, mostly from liquid drops on ceramics or glass and then raised by 28% (the median by which the solid metals' calculated surface energies exceed their liquids' measured surface tensions), and were 0.76 J/m² too high on average, most of all on nitrides, SiC and diamond, and their differences were worse than predicting none (1.04 against 0.54 J/m²). The dipole is unchecked. Where two metals' barriers were calculated to differ by 0.65 eV or more, the measured difference was typically a third of that, so a ranking of metals is the calculation's, and may not hold in real contacts. The 25 electron barriers that were calculated at 0.6 eV or less, with 1.5 eV or more for holes, were 0.5 eV too low on average. About a fifth of the library was added after this comparison: most of its magnets, ordered alloys and semimetals, every crystal of over 24 atoms, and those with Pr, Nd or a noble gas. Eleven electron barriers with those metals, seven of them Cr's, were then 0.77 eV off, or 0.43 without Cr on BN, which was 2.2 eV too low. Three more were stopped unfinished.", "properties": {"electron barrier": {"bar": "missed, with an error in a change of substrate of 0.63 eV, against a bar of 0.40 and 1.31 for predicting no change", "least_change_taken_as_resolved": "0.65 eV"}, "hole barrier": {"bar": "missed, with an error in a change of substrate of 0.80 eV, against a bar of 0.40 and 1.71 for predicting no change", "least_change_taken_as_resolved": "0.8 eV"}}, "failed": {"a barrier's change between two metals on one substrate": "an error of 0.44 eV, against a bar of 0.40 and 0.38 for predicting no change", "work of separation": "an error in a change of 1.04 J/m², against a bar of 0.45 and 0.54 for predicting no change"}}, "known_limit": "Against measurements of liquid metals on crystals with a gap, this method's works of separation did worse than predicting no change. They are those of ideal, clean faces, and can be many times the measured ones, above all on diamond, SiC and nitrides.", "warnings": ["Nothing tests how far the two crystals would react in time, or whether this interface could be grown. Other faces, endings or oxygen contents can give very different values."], "substrate": {"formula": "LaTaO4", "space_group": "P2_1/c", "lattice_lengths_A": [7.617, 5.561, 7.799], "face": "(001)", "cells_in_the_ending": 1, "outer_planes_before_relaxing": "O, La at 0.3 Å, O₂ at 0.8 Å, TaO at 1.2 Å", "on_the_relaxed_bare_face": "each element's outermost atom lies at a depth of 0.0 Å for O, 0.4 Å for La and 1.3 Å for Ta", "hse06_gap_eV": 5.0, "r2scan_rvv10_gap_without_spin_orbit_coupling_eV": 3.98, "spin_orbit_coupling_included": true, "bare_ionisation_energy_eV": 6.78, "bare_electron_affinity_eV": 1.78}, "film": {"formula": "FePt", "space_group": "P4/mmm", "lattice_lengths_A": [2.727, 2.727, 3.709], "face": "(100)", "cells_in_the_ending": 1, "outer_planes_before_relaxing": "Fe, Pt at 1.4 Å, Fe at 2.7 Å", "on_the_relaxed_bare_face": "each element's outermost atom lies at a depth of 0.0 Å for Fe and 1.0 Å for Pt", "note": "The lattice lengths are the unstrained crystal's, and the bare levels the strained film's.", "bare_work_function_eV": 4.15}, "fit": "4 cells of FePt(100) on 1 of LaTaO₄(001), with [010] along [010], in 42.4 Å² and 100 atoms; the film is strained by +2.7% and +2.0% in the plane and −2.5% along its normal", "values": {"electron_barrier_eV": 0.53, "hole_barrier_eV": 4.47, "work_of_separation_J_per_m2": 1.22, "shortest_distance_across_A": 2.02, "interface_dipole_eV": 1.84}, "standard_errors": {}, "definitions": {"electron_barrier_eV": "The substrate's conduction edge less the Fermi level.", "hole_barrier_eV": "The Fermi level less the substrate's valence edge.", "work_of_separation_J_per_m2": "The energy to part the interface into two relaxed slabs, with the film still strained.", "shortest_distance_across_A": "The shortest distance between an atom of the substrate and one of the film.", "interface_dipole_eV": "How far joining raises the film's levels against the substrate's, from where a common vacuum level puts them."}, "search": ["the learned potential PET-MAD, with D3's dispersion, relaxed 32 placings of 2 pairs of endings, and has a work of separation of 2.21 J/m² for this one", "LaTaO₄ ends, before relaxing and in one cell of its face, in O, La at 0.3 Å, O₂ at 0.8 Å, TaO at 1.2 Å", "FePt ends, before relaxing and in one cell of its face, in Fe, Pt at 1.4 Å, Fe at 2.7 Å", "FePt's (100) is (110) on the fcc-like axes that are often used for it", "the potential has no spin, and was given Cr in place of Fe", "in the search, ferromagnetic FePt kept its bulk's structure throughout"], "other_endings": ["in the same DFT with FePt ending in Pt, Fe at 1.4 Å, Pt at 2.7 Å, which ranks 0.25 J/m² behind: electron barrier 1.05 eV, hole barrier 3.95 eV, dipole +1.77 eV and work of separation 1.38 J/m², with a bare work function of 4.59 eV for FePt and Pt–O nearest across (its joined cell's furthest atom, of O, moved 0.22 Å)"], "bonding": "shortest distance across 2.02 Å (Fe–O, the film's atom first); contacts within 1.17 times their covalent radii and 0.7 Å of both atoms' shortest: Fe–O 9.4 per nm² at 2.02–2.28 Å, Pt–La 2.4 per nm² at 3.06 Å", "structure": {"cell_A": [[5.561, 0.0, 0.0], [0.0, 7.617, 0.0], [0.0, 0.0, 44.8]], "symbols": "O La O O Ta O O Ta O O La O O La O O Ta O O Ta O O La O O La O O Ta O O Ta O O La O O La O O Ta O O Ta O O La O O La O O Ta O O Ta O O La O Pt Fe Pt Fe Pt Fe Pt Fe Pt Fe Pt Fe Pt Fe Pt Fe Pt Fe Pt Fe Pt Fe Pt Fe Pt Fe Pt Fe Pt Fe Pt Fe Pt Fe Pt Fe Pt Fe Pt Fe", "substrate_atoms": 60, "positions_from_the_learned_potential_A": [[4.67, 6.21, 6.67], [1.23, 5.05, 7.05], [2.66, 2.76, 7.23], [0.16, 3.07, 7.53], [1.4, 1.6, 7.96], [2.25, 7.52, 7.61], [5.14, 0.77, 8.47], [4.12, 6.75, 8.35], [2.81, 5.23, 8.74], [5.52, 5.52, 8.99], [4.09, 3.27, 9.22], [1.99, 1.87, 9.7], [3.74, 7.11, 10.49], [1.54, 5.93, 10.79], [0.05, 3.44, 11.08], [2.68, 3.9, 11.34], [1.48, 2.32, 11.66], [0.51, 0.64, 11.67], [3.25, 1.58, 12.28], [4.26, 7.52, 12.35], [5.47, 5.93, 12.59], [2.84, 6.33, 12.83], [4.29, 3.96, 13.14], [0.92, 2.68, 13.48], [4.64, 0.3, 14.27], [1.27, 6.64, 14.61], [2.73, 4.27, 14.92], [0.09, 4.67, 15.16], [1.3, 3.08, 15.41], [2.31, 1.4, 15.48], [5.09, 2.35, 16.1], [4.08, 0.68, 16.17], [2.87, 6.71, 16.41], [5.51, 7.1, 16.65], [4.05, 4.73, 16.97], [1.86, 3.46, 17.3], [3.7, 1.07, 18.1], [1.51, 7.41, 18.43], [0.06, 5.04, 18.75], [2.69, 5.44, 18.99], [1.48, 3.85, 19.23], [0.47, 2.18, 19.3], [3.22, 3.14, 19.96], [4.26, 1.47, 20.08], [5.49, 7.52, 20.24], [2.84, 0.25, 20.49], [4.31, 5.55, 20.7], [0.86, 4.15, 21.14], [4.59, 1.8, 22.01], [1.31, 0.76, 22.27], [2.76, 5.8, 22.53], [0.2, 6.26, 22.62], [1.33, 4.62, 22.96], [2.41, 3.05, 23.2], [5.15, 3.96, 23.89], [4.06, 2.35, 24.17], [2.79, 0.74, 24.27], [5.53, 1.02, 24.33], [4.19, 6.49, 24.27], [1.54, 5.13, 24.92], [1.43, 2.88, 38.13], [0.04, 4.78, 36.8], [1.43, 2.88, 35.47], [0.04, 4.78, 34.14], [1.43, 2.88, 32.81], [0.04, 4.78, 31.49], [1.43, 2.88, 30.16], [0.04, 4.78, 28.83], [1.43, 2.88, 27.5], [0.04, 4.78, 26.17], [1.43, 6.69, 38.13], [0.04, 0.97, 36.8], [1.43, 6.69, 35.47], [0.04, 0.97, 34.14], [1.43, 6.69, 32.81], [0.04, 0.97, 31.49], [1.43, 6.69, 30.16], [0.04, 0.97, 28.83], [1.43, 6.69, 27.5], [0.04, 0.97, 26.17], [4.21, 2.88, 38.13], [2.82, 4.78, 36.8], [4.21, 2.88, 35.47], [2.82, 4.78, 34.14], [4.21, 2.88, 32.81], [2.82, 4.78, 31.49], [4.21, 2.88, 30.16], [2.82, 4.78, 28.83], [4.21, 2.88, 27.5], [2.82, 4.78, 26.17], [4.21, 6.69, 38.13], [2.82, 0.97, 36.8], [4.21, 6.69, 35.47], [2.82, 0.97, 34.14], [4.21, 6.69, 32.81], [2.82, 0.97, 31.49], [4.21, 6.69, 30.16], [2.82, 0.97, 28.83], [4.21, 6.69, 27.5], [2.82, 0.97, 26.17]], "relaxed_positions_A": [[4.67, 6.21, 6.67], [1.23, 5.05, 7.05], [2.66, 2.76, 7.23], [0.16, 3.07, 7.53], [1.4, 1.6, 7.96], [2.25, 7.52, 7.61], [5.14, 0.77, 8.47], [4.12, 6.75, 8.35], [2.81, 5.23, 8.74], [5.52, 5.52, 8.99], [4.09, 3.27, 9.22], [1.99, 1.87, 9.7], [3.74, 7.11, 10.49], [1.54, 5.93, 10.79], [0.05, 3.44, 11.08], [2.68, 3.9, 11.34], [1.48, 2.32, 11.66], [0.51, 0.64, 11.67], [3.25, 1.58, 12.28], [4.26, 7.52, 12.35], [5.47, 5.93, 12.59], [2.84, 6.33, 12.83], [4.29, 3.96, 13.14], [0.92, 2.68, 13.48], [4.64, 0.3, 14.27], [1.27, 6.64, 14.61], [2.73, 4.27, 14.92], [0.09, 4.67, 15.16], [1.3, 3.08, 15.41], [2.31, 1.4, 15.48], [5.09, 2.35, 16.1], [4.08, 0.68, 16.17], [2.87, 6.71, 16.41], [5.51, 7.1, 16.65], [4.05, 4.73, 16.97], [1.86, 3.46, 17.3], [3.7, 1.07, 18.1], [1.51, 7.41, 18.43], [0.06, 5.04, 18.75], [2.69, 5.44, 18.99], [1.48, 3.85, 19.23], [0.47, 2.18, 19.3], [3.28, 3.13, 19.93], [4.25, 1.44, 19.97], [5.46, 7.49, 20.24], [2.81, 0.31, 20.49], [4.31, 5.47, 20.77], [0.91, 4.2, 21.09], [4.65, 1.8, 21.99], [1.29, 0.58, 22.34], [2.68, 5.88, 22.52], [0.09, 6.21, 22.74], [1.31, 4.61, 23.06], [2.37, 2.95, 23.03], [5.05, 3.91, 23.74], [4.09, 2.22, 23.8], [2.84, 0.77, 24.33], [5.44, 0.96, 24.38], [4.05, 6.35, 24.43], [1.8, 4.93, 24.86], [1.45, 2.73, 38.28], [0.06, 4.63, 36.95], [1.45, 2.73, 35.62], [0.06, 4.63, 34.29], [1.45, 2.73, 32.96], [0.06, 4.63, 31.63], [1.44, 2.72, 30.3], [0.05, 4.65, 28.94], [1.45, 2.69, 27.62], [0.22, 4.59, 26.46], [1.45, 6.54, 38.28], [0.06, 0.82, 36.95], [1.45, 6.54, 35.62], [0.06, 0.82, 34.29], [1.45, 6.54, 32.96], [0.06, 0.82, 31.63], [1.44, 6.54, 30.29], [0.04, 0.81, 28.95], [1.44, 6.59, 27.56], [0.11, 0.87, 26.38], [4.23, 2.73, 38.28], [2.84, 4.63, 36.95], [4.23, 2.73, 35.62], [2.84, 4.63, 34.29], [4.23, 2.73, 32.96], [2.84, 4.63, 31.63], [4.23, 2.73, 30.24], [2.82, 4.65, 28.99], [4.24, 2.72, 27.46], [2.8, 4.54, 26.58], [4.23, 6.54, 38.28], [2.84, 0.82, 36.95], [4.23, 6.54, 35.62], [2.84, 0.82, 34.29], [4.23, 6.54, 32.96], [2.84, 0.82, 31.63], [4.23, 6.54, 30.27], [2.87, 0.8, 28.94], [4.24, 6.52, 27.48], [2.75, 0.89, 26.42]], "largest_force_eV_per_A": 0.069}, "run_times": ["structure search with the learned potential PET-MAD and D3 (100 atoms): 179 s on 16 vCPUs (AMD EPYC).", "r²SCAN+rVV10 potentials and edges of a bulk crystal in our DFT code (24 atoms): 8 s on 16 vCPUs (AMD EPYC).", "HSE06 band edges of a bulk crystal in our DFT code (24 atoms): 14 s on 60 vCPUs (AMD EPYC).", "r²SCAN+rVV10 relaxation of a slab in our DFT code, 6 runs (40 to 100 atoms): 116 to 3,480 s each on 16 vCPUs (Intel Xeon).", "r²SCAN+rVV10 single point of a slab in our DFT code, 4 runs (40 to 100 atoms): 79 to 483 s each on 16 vCPUs (Intel Xeon).", "r²SCAN+rVV10 single point of a slab in our DFT code (100 atoms): 4,874 s on 16 vCPUs (Intel Xeon)."]}